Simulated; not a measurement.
{"property": "how strain changes a point defect's energies", "host": "β-Ga2O3", "formula": "Ga2O3", "defect": "C on a site of O paired with Hf on a site of Ga", "symbol": "C_O–Hf_Ga", "method": "Plane-wave PAW DFT, in a supercell of 170 sites with one k-point away from Γ, Gaussian smearing of 0.01 eV and no symmetry, at 0 K and without vibrations, dispersion or spin–orbit coupling. Each charge starts from its own lowest site, structure and spin, which a search of many sites, rebonded shapes and random moves had found in r²SCAN and HSE06, without strain and with an older build. HSE06 relaxed the atoms to 0.005 eV/Å without strain, and to 0.01 at each strain of the series. DD-r²SCAN and r²SCAN each moved the atoms again, without strain. Each method has its own lattice and elastic constants, and its cutoff's middle is 510 eV in HSE06, 570 eV in DD-r²SCAN and 570 eV in r²SCAN. DD-r²SCAN is a dielectric-dependent global hybrid on r²SCAN, whose 26.5% of exact exchange is the inverse of r²SCAN's optical permittivity. G₀W₀ gives only the slope of the host's gap, on r²SCAN's orbitals and lattice and among 4×2×2 k-points, and warned that its gap or screening isn't converged. Each relaxed cell was searched for lower electronic states. A strained one starts from the unstrained structure and magnetic order, so another form may come lower under strain. Dipoles come from the stress less the perfect supercell's, averaged over the defect's own symmetry. Charged formation energies have Kumagai and Oba's correction, with r²SCAN's static permittivity and its slope in the strain. Their dipoles take the band edge's own slope, in place of the program's estimated offset.", "known_error": "Against measurements, and as a share of their mean size, HSE06 missed the volumes of 12 dopants in Si, Ge, GaAs and diamond by 20% on average, the pressure shifts of 16 levels in Si, Ge, GaAs and InP by 19%, and the traceless dipoles of 6 defects in Si and diamond by 26%, with every clear sign right. Most of those levels' shifts are largely the band's own. No other host was checked, and so no oxide or nitride.", "definitions": "Strain and stress are positive in tension. The conventional cell's a lies along x and its b in the plane of x and y, and tensors are listed as xx, yy, zz, yz, xz and xy. The elastic dipole is minus the formation energy's slope in the strain, with the atoms' chemical potentials fixed. The relaxation volume is that energy's slope in the pressure, where 1 Å³ is 6.24 meV/GPa. It's the crystal's change of volume at a fixed number of sites. An atom's listed neighbours are only its nearest, and may leave out bonds that are over about a tenth longer. A charged defect's values depend on where its electrons go, and have the Fermi level tied to the valence band's top unless they name the conduction band. Where a strain splits either edge, dipoles and slopes take its mean, while the series takes the highest valence state and the lowest conduction one. Under biaxial strain the crystal is a film on the named plane with a free face, and under uniaxial stress a bar along the named direction with free sides, both by linear elasticity. The values hold only for the printed form and its copies under the host's symmetry. Any form on an unlike site or along an unlike bond wasn't strained, though it can lie close in energy and have slopes of the other sign.", "notes": ["At the charge +1: In the search this pair lay above its separated parts at every Fermi level, so it isn't bound, and would last only while they can't move.", "By the search it can also take the charge +2, +3 and +5, at which it wasn't strained."], "host_crystal": {"space_group": "C2/m", "a_b_c_Å": {"HSE06": [12.279, 3.042, 5.808], "DD-r²SCAN": [12.163, 3.017, 5.77], "r²SCAN": [12.256, 3.04, 5.809]}, "β_in_HSE06_degrees": 103.8, "volume_per_atom_Å3": {"HSE06": 10.53, "DD-r²SCAN": 10.28, "r²SCAN": 10.51}, "bulk_modulus_GPa": {"HSE06": 181, "DD-r²SCAN": 197, "r²SCAN": 181}, "elastic_constants_in_HSE06_GPa": {"C11": 246, "C12": 127, "C13": 135, "C15": -19, "C22": 357, "C23": 81, "C25": 14, "C33": 358, "C35": 8, "C44": 52, "C46": 18, "C55": 76, "C66": 99}, "band_gap_eV": {"HSE06": 4.19, "DD-r²SCAN": 5.74, "r²SCAN": 3.02}, "gap_under_pressure_meV_per_GPa": {"HSE06": 46.3, "DD-r²SCAN": 44.7, "r²SCAN": 45.0, "G₀W₀": 53.8}, "dipole_to_add_per_unit_charge_for_the_conduction_band_in_HSE06_eV": [8.4, 7.8, 9.0, 0.0, -0.6, 0.0]}, "states": [{"charge": 1, "net_spin_μB": 0, "structure_in_HSE06": {"point_group_within_0.1_Å": "m", "in_words": "One C has 1 O at 1.55 Å, 2 Ga at 1.95 Å and 1 Hf at 2.16 Å, and lies 0.67 Å from a site of O, which in the perfect crystal has 3 neighbours at a mean 1.87 Å. One Hf has 5 O at 2.01 to 2.22 Å and 1 C at 2.16 Å, and lies 0.15 Å from a site of Ga, which in the perfect crystal has 6 neighbours at a mean 2.00 Å. The host's other largest moves are O by 0.59 Å.", "nearest_atoms_Å": ["C -1.06 0.00 0.22", "Hf 1.06 0.00 -0.23", "O -1.39 0.00 1.74", "Ga -1.94 1.52 -0.63", "Ga -1.93 -1.52 -0.64", "O 1.31 1.65 -1.35", "O 1.31 -1.65 -1.35", "O 2.97 -0.01 0.59", "O 0.91 -1.58 1.32", "O 0.90 1.58 1.33"]}, "Bader_charges_and_volumes_in_HSE06": "C -0.91 e and 11.5 Å³; Hf +2.63 e and 10.1 Å³; the perfect host's Ga +2.01 e and 7.7 Å³; the perfect host's O -1.34 e and 12.4 Å³", "elastic_dipole_eV": {"HSE06": [18.7, 17.6, 0.0, 0.0, 0.5, 0.0], "DD-r²SCAN": [20.3, 19.3, 0.2, 0.0, 0.7, 0.0], "r²SCAN": [18.1, 17.5, -0.3, 0.0, 0.4, 0.0]}, "relaxation_volume_Å3": {"HSE06": 11.8, "DD-r²SCAN": 11.9, "r²SCAN": 11.5}, "relaxation_volume_with_the_Fermi_level_at_the_conduction_band_Å3": {"HSE06": 19.2, "DD-r²SCAN": 19.1, "r²SCAN": 18.7}, "slopes_of_the_formation_energy": {"meV_per_%_of_biaxial_strain": {"(0 0 1)": {"HSE06": -364, "DD-r²SCAN": -396, "r²SCAN": -358}}, "meV_per_%_of_strain_under_uniaxial_stress": {"[1 0 0]": {"HSE06": -137, "DD-r²SCAN": -149, "r²SCAN": -132}}}}, {"charge": -1, "net_spin_μB": 0, "structure_in_HSE06": {"point_group_within_0.1_Å": "1", "in_words": "One Hf has 5 O at 2.00 to 2.26 Å and 1 C at 2.11 Å, and lies on a site of Ga, which in the perfect crystal has 6 neighbours at a mean 2.00 Å. One C has 3 Ga at 1.87 to 1.97 Å and 1 Hf at 2.11 Å, and lies on a site of O, which in the perfect crystal has 4 neighbours at a mean 2.01 Å.", "nearest_atoms_Å": ["Hf -0.09 -0.74 0.74", "C 0.08 0.74 -0.74", "Ga 1.46 0.69 -2.00", "Ga -1.65 0.74 -1.59", "Ga -0.02 2.22 0.55", "O -0.49 0.72 2.04", "O -2.04 -1.09 0.10", "O 1.97 -0.86 1.08", "O -0.35 -2.52 1.93", "O 0.13 -2.45 -0.73"]}, "Bader_charges_and_volumes_in_HSE06": "Hf +2.64 e and 10.0 Å³; C -1.77 e and 14.0 Å³", "elastic_dipole_eV": {"HSE06": [19.6, 21.2, 18.7, -2.1, -0.2, -0.6], "DD-r²SCAN": [21.2, 23.0, 20.0, -1.9, -0.2, -0.5], "r²SCAN": [19.6, 21.0, 18.0, -1.9, -0.1, -0.5]}, "relaxation_volume_Å3": {"HSE06": 17.5, "DD-r²SCAN": 17.4, "r²SCAN": 17.3}, "relaxation_volume_with_the_Fermi_level_at_the_conduction_band_Å3": {"HSE06": 10.1, "DD-r²SCAN": 10.2, "r²SCAN": 10.1}, "slopes_of_the_formation_energy": {"meV_per_%_of_biaxial_strain": {"(0 0 1)": {"HSE06": -294, "DD-r²SCAN": -316, "r²SCAN": -292}}, "meV_per_%_of_strain_under_uniaxial_stress": {"[1 0 0]": {"HSE06": -73, "DD-r²SCAN": -80, "r²SCAN": -75}}}}], "levels": [{"transition": "(+1/-1)", "notes": ["These charges' lowest forms are different centres, on unlike sites, along unlike axes or with their parts exchanged. So this level and its shifts hold only if the defect can move from one to the other."], "above_the_valence_band_eV": {"HSE06": 3.22, "DD-r²SCAN": 3.94, "r²SCAN": 2.32}, "growth_of_its_distance_from_the_valence_band_meV_per_GPa": {"HSE06": 18, "DD-r²SCAN": 17, "r²SCAN": 18}, "growth_of_its_distance_from_the_conduction_band_meV_per_GPa": {"HSE06": 28, "DD-r²SCAN": 28, "r²SCAN": 27}}], "agreement_of_the_methods": "Each of the defect's volumes and slopes has 3 methods. Of the 10 that aren't close to zero, they agree on every sign, and their range is a median 5% of the largest size. They agree on the order of the charges' volumes.", "series_in_HSE06": {"hydrostatic_pressure": {"volume_change_%": [-1.5, 0.0, 1.5], "pressure_GPa": [2.8, 0.0, -2.63], "band_gap_eV": [4.316, 4.19, 4.065], "charge_+1": {"change_in_formation_energy_meV": [200, 0, -197], "the_same_at_the_conduction_band_meV": [326, 0, -322], "mean_distance_from_C_to_its_1_nearest_O_Å": [1.547, 1.55, 1.554], "mean_distance_from_Hf_to_its_5_nearest_O_Å": [2.104, 2.108, 2.112]}, "charge_-1": {"change_in_formation_energy_meV": [301, 0, -296], "mean_distance_from_Hf_to_its_4_nearest_O_Å": [2.074, 2.079, 2.084], "mean_distance_from_C_to_its_3_nearest_Ga_Å": [1.912, 1.92, 1.928]}, "(+1/-1)_between_different_centres_above_the_valence_band_eV": [3.269, 3.218, 3.169]}, "biaxial_strain_on_(0 0 1)": {"strain_%": [-2.0, -1.0, 0.0, 1.0, 2.0], "stress_GPa": [-7.17, -3.62, 0.0, 3.62, 7.17], "volume_change_per_unit_strain": 1.39, "band_gap_eV": [4.386, 4.293, 4.19, 4.038, 3.861], "rise_of_the_valence_top_beyond_its_mean_slope_meV": [-2, -1, 0, 41, 98], "charge_+1": {"change_in_formation_energy_meV": [761, 371, 0, -316, -605], "the_same_at_the_conduction_band_meV": [956, 474, 0, -468, -935], "mean_distance_from_C_to_its_1_nearest_O_Å": [1.547, 1.549, 1.55, 1.552, 1.552], "mean_distance_from_Hf_to_its_5_nearest_O_Å": [2.097, 2.102, 2.108, 2.114, 2.121]}, "charge_-1": {"change_in_formation_energy_meV": [605, 300, 0, -334, -679], "mean_distance_from_Hf_to_its_4_nearest_O_Å": [2.074, 2.076, 2.079, 2.083, 2.088], "mean_distance_from_C_to_its_3_nearest_Ga_Å": [1.908, 1.914, 1.92, 1.926, 1.933]}, "(+1/-1)_between_different_centres_above_the_valence_band_eV": [3.14, 3.183, 3.218, 3.209, 3.182]}, "uniaxial_stress_along_[1 0 0]": {"strain_%": [-1.0, 0.0, 1.0], "stress_GPa": [-1.6, 0.0, 1.59], "volume_change_per_unit_strain": 0.39, "band_gap_eV": [4.221, 4.19, 4.157], "charge_+1": {"change_in_formation_energy_meV": [140, 0, -131], "the_same_at_the_conduction_band_meV": [171, 0, -164], "mean_distance_from_C_to_its_1_nearest_O_Å": [1.551, 1.55, 1.551], "mean_distance_from_Hf_to_its_5_nearest_O_Å": [2.109, 2.108, 2.107]}, "charge_-1": {"change_in_formation_energy_meV": [76, 0, -74], "mean_distance_from_Hf_to_its_4_nearest_O_Å": [2.077, 2.079, 2.081], "mean_distance_from_C_to_its_3_nearest_Ga_Å": [1.917, 1.92, 1.922]}, "(+1/-1)_between_different_centres_above_the_valence_band_eV": [3.187, 3.218, 3.247]}}, "run_times": ["HSE06 relaxation and search for lower states of the perfect supercell, in the DFT code (170 atoms): 29 s on one H200.", "HSE06 relaxation and search for lower states, in the DFT code, 2 runs (170 atoms): 33 to 35 s each on one H100.", "HSE06 relaxations and searches for lower states under strain of the perfect supercell, in the DFT code, 2 runs (170 atoms): 53 to 57 s each on one H200.", "HSE06 relaxations and searches for lower states under strain of the perfect supercell, in the DFT code (170 atoms): 91 s on one H100.", "HSE06 relaxations and searches for lower states under strain, in the DFT code, 2 runs (170 atoms): 211 to 221 s each on one H100.", "DD-r²SCAN relaxation and search for lower states of the perfect supercell, in the DFT code (170 atoms): 42 s on one H200.", "DD-r²SCAN relaxation and search for lower states, in the DFT code, 2 runs (170 atoms): 46 s each on one H100.", "r²SCAN relaxation and search for lower states of the perfect supercell, in the DFT code (170 atoms): 139 s on 8 vCPUs (AMD EPYC).", "r²SCAN relaxation and search for lower states, in the DFT code, 2 runs (170 atoms): 304 to 318 s each on 8 vCPUs (AMD EPYC 9755)."]}